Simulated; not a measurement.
{"material": "Fd-3m NdMg₂(110) on Fd-3m La₂Zr₂O₇(110)", "family": "metals on semiconductors and insulators", "design": {"substrate": "La2Zr2O7", "film": "NdMg2", "fit": 1}, "method": "One abrupt interface between two stoichiometric slabs in vacuum, at 0 K, with the film strained to the substrate. Indices are on the axes of each space group's standard setting. Each crystal was relaxed beforehand in r²SCAN+rVV10 in VASP. The learned potential PET-MAD ranked its faces and endings, and with D3 chose the arrangement, and but for magnetic metals and some other magnets set the film's thinning and inner displacements and each slab's far face, which DFT holds as they are. r²SCAN+rVV10 in our DFT code (PAW, 480 eV, dipole correction) relaxed up to 6 Å on each side of the interface, and the same atoms of each slab alone, for up to three pairs of endings. The values are those of the pair with the highest work of separation less the cost of its two cuts, which is the potential's less what the bare slabs gain in DFT. Band edges are those of the unstrained bulk crystals in HSE06, plus any spin–orbit shift from r²SCAN in VASP, lined up by the atoms' potentials in each slab's middle, and followed to the interface along any field there.", "check_against_measurements": {"summary": "The barriers were compared with published measurements on 249 pairs, whatever face was measured and with a pair's two barriers related by its measured gap, and were 0.45 eV off for electrons and 0.53 for holes (root mean square), with the largest misses on wide gaps. Their differences between two substrates under one metal beat predicting none, though for electrons only narrowly without the gaps of over 5 eV, but those between two metals on one substrate didn't: they were 0.44 eV off against 0.38, though 70% of those measured at 0.2 eV or more had the right sign. The works were compared with those of 62 pairs, mostly from liquid drops on ceramics or glass and then raised by 28% (the median by which the solid metals' calculated surface energies exceed their liquids' measured surface tensions), and were 0.76 J/m² too high on average, most of all on nitrides, SiC and diamond, and their differences were worse than predicting none (1.04 against 0.54 J/m²). The dipole is unchecked. Where two metals' barriers were calculated to differ by 0.65 eV or more, the measured difference was typically a third of that, so a ranking of metals is the calculation's, and may not hold in real contacts. The 25 electron barriers that were calculated at 0.6 eV or less, with 1.5 eV or more for holes, were 0.5 eV too low on average. About a fifth of the library was added after this comparison: most of its magnets, ordered alloys and semimetals, every crystal of over 24 atoms, and those with Pr, Nd or a noble gas. Eleven electron barriers with those metals, seven of them Cr's, were then 0.77 eV off, or 0.43 without Cr on BN, which was 2.2 eV too low. Three more were stopped unfinished.", "properties": {"electron barrier": {"bar": "missed, with an error in a change of substrate of 0.63 eV, against a bar of 0.40 and 1.31 for predicting no change", "least_change_taken_as_resolved": "0.65 eV"}, "hole barrier": {"bar": "missed, with an error in a change of substrate of 0.80 eV, against a bar of 0.40 and 1.71 for predicting no change", "least_change_taken_as_resolved": "0.8 eV"}}, "failed": {"a barrier's change between two metals on one substrate": "an error of 0.44 eV, against a bar of 0.40 and 0.38 for predicting no change", "work of separation": "an error in a change of 1.04 J/m², against a bar of 0.45 and 0.54 for predicting no change"}}, "known_limit": "Against measurements of liquid metals on crystals with a gap, this method's works of separation did worse than predicting no change. They are those of ideal, clean faces, and can be many times the measured ones, above all on diamond, SiC and nitrides. Our DFT code often warns that a k-mesh, which is shifted off Γ, lacks the crystal's symmetry. For 107 bulk crystals with that warning, the HSE06 gaps were within 0.1 eV of VASP's. Its effect on the slabs is untested.", "warnings": ["The 4f electrons of Nd are held in the core, as for a trivalent atom, by pslibrary's PAW files with an added f projector that was set by agreement with VASP.", "Nothing tests how far the two crystals would react in time, or whether this interface could be grown. Other faces, endings or oxygen contents can give very different values."], "caution": "Some of these results are doubtful; see the notes after them.", "substrate": {"formula": "La2Zr2O7", "space_group": "Fd-3m", "lattice_lengths_A": [10.784, 10.784, 10.784], "face": "(110)", "cells_in_the_ending": 1, "outer_planes_before_relaxing": "O₂, LaZr at 0.3 Å, O₂ at 0.7 Å, La₂Zr₂O₆ at 2.2 Å (the cut goes through a plane of O₄, and leaves it partly filled, with O₂)", "on_the_relaxed_bare_face": "each element's outermost atom lies at a depth of 0.0 Å for O, 0.2 Å for La and 0.3 Å for Zr", "hse06_gap_eV": 5.55, "r2scan_rvv10_gap_without_spin_orbit_coupling_eV": 4.49, "spin_orbit_coupling_included": true, "bare_ionisation_energy_eV": 6.65, "bare_electron_affinity_eV": 1.1}, "film": {"formula": "NdMg2", "space_group": "Fd-3m", "lattice_lengths_A": [8.653, 8.653, 8.653], "face": "(110)", "cells_in_the_ending": 1, "outer_planes_before_relaxing": "Mg₂, Nd₂Mg₂ at 1.5 Å", "on_the_relaxed_bare_face": "each element's outermost atom lies at a depth of 0.0 Å for Mg and 1.6 Å for Nd", "note": "The lattice lengths are the unstrained crystal's, and the bare levels the strained film's.", "bare_work_function_eV": 3.62}, "fit": "3 cells of NdMg₂(110) on 2 of La₂Zr₂O₇(110), with [1-1-2] along [001], in 164.5 Å² and 292 atoms; the film is strained by +1.8% and +1.8% in the plane and −1.2% along its normal", "values": {"electron_barrier_eV": 1.17, "hole_barrier_eV": 4.37, "work_of_separation_J_per_m2": 1.01, "shortest_distance_across_A": 1.98, "interface_dipole_eV": 1.34}, "standard_errors": {"interface_dipole_eV": 0.03, "shortest_distance_across_A": 0.02}, "definitions": {"electron_barrier_eV": "The substrate's conduction edge less the Fermi level.", "hole_barrier_eV": "The Fermi level less the substrate's valence edge.", "work_of_separation_J_per_m2": "The energy to part the interface into two relaxed slabs, with the film still strained.", "shortest_distance_across_A": "The shortest distance between an atom of the substrate and one of the film.", "interface_dipole_eV": "How far joining raises the film's levels against the substrate's, from where a common vacuum level puts them.", "standard_errors": "Rough allowances for tied endings, a field in a slab, charge in r²SCAN's bands or a semimetal's gap on the k-mesh. They aren't statistical, and leave out the method's own error."}, "search": ["the learned potential PET-MAD, with D3's dispersion, relaxed 32 placings of 3 pairs of endings, and has a work of separation of 0.95 J/m² for this one", "La₂Zr₂O₇ ends, before relaxing and in one cell of its face, in O₂, LaZr at 0.3 Å, O₂ at 0.7 Å, La₂Zr₂O₆ at 2.2 Å (the cut goes through a plane of O₄, and leaves it partly filled, with O₂)", "NdMg₂ ends, before relaxing and in one cell of its face, in Mg₂, Nd₂Mg₂ at 1.5 Å", "the potential has no spin, and was given La in place of Nd"], "other_endings": ["in the same DFT with NdMg₂ ending in Mg, Nd₂Mg₂ at 1.5 Å (the cut goes through a plane of Mg₂, and leaves it partly filled, with Mg), which ranks 0.00 J/m² behind: electron barrier 1.17 eV, hole barrier 4.37 eV, dipole +1.27 eV and work of separation 1.00 J/m², with a bare work function of 3.55 eV for NdMg₂ and Mg–O nearest across (its joined cell's furthest atom, of Mg, moved 2.20 Å; less sure, for a rearranged joined cell)", "in the same DFT with NdMg₂ ending in Nd₂Mg₂, Mg₂ at 1.5 Å, which ranks 0.11 J/m² behind: electron barrier 1.29 eV, hole barrier 4.26 eV, dipole +0.83 eV and work of separation 0.89 J/m², with a bare work function of 3.21 eV for NdMg₂ and Mg–O nearest across (its joined cell's furthest atom, of Mg, moved 0.59 Å)", "another pair of endings ties with the first, in this ranking or in the potential's alone, so its values could have come first"], "bonding": "shortest distance across 1.98 Å (Mg–O, the film's atom first); contacts within 1.17 times their covalent radii and 0.7 Å of both atoms' shortest: Mg–O 4.3 per nm² at 1.98–2.10 Å, Nd–O 2.4 per nm² at 2.30–2.51 Å, Mg–Zr 1.2 per nm² at 3.37–3.52 Å, Mg–La 2.4 per nm² at 3.49–3.85 Å", "structure": {"cell_A": [[0.0, 10.784, 0.0], [-15.25, 0.0, 0.0], [0.0, 0.0, 44.8]], "symbols": "O O La Zr O O La La Zr Zr O O O O O O O O O O La La Zr Zr O O O O La La Zr Zr O O O O O O O O O O La La Zr Zr O O O O La La Zr Zr O O O O O O O O O O La La Zr Zr O O O O La La Zr Zr O O O O O O O O O O La La Zr Zr O O O O La La Zr Zr O O O O O O O O La Zr O O O O La Zr O O La La Zr Zr O O O O O O O O O O La La Zr Zr O O O O La La Zr Zr O O O O O O O O O O La La Zr Zr O O O O La La Zr Zr O O O O O O O O O O La La Zr Zr O O O O La La Zr Zr O O O O O O O O O O La La Zr Zr O O O O La La Zr Zr O O O O O O O O La Zr O O Nd Nd Mg Mg Mg Mg Nd Nd Mg Mg Mg Mg Nd Nd Mg Mg Mg Mg Nd Nd Mg Mg Mg Mg Nd Nd Mg Mg Mg Mg Nd Nd Mg Mg Mg Mg Nd Nd Mg Mg Mg Mg Nd Nd Mg Mg Mg Mg Nd Nd Mg Mg Mg Mg Nd Nd Mg Mg Mg Mg Nd Nd Mg Mg Mg Mg Nd Nd Mg Mg Mg Mg", "substrate_atoms": 220, "positions_from_the_learned_potential_A": [[-1.7, 8.13, 6.98], [-5.93, 8.14, 6.97], [-3.82, 9.62, 7.2], [-7.63, 9.26, 7.3], [-6.13, 0.01, 7.53], [-1.49, 0.01, 7.52], [-5.7, 6.74, 8.98], [-1.93, 6.74, 8.97], [-5.82, 1.2, 9.14], [-1.81, 1.2, 9.14], [-3.82, 8.34, 9.01], [-7.63, 5.55, 9.13], [-7.63, 2.13, 9.07], [-3.81, 0.68, 8.85], [-7.62, 8.57, 9.13], [-3.81, 5.23, 9.06], [-6.03, 10.75, 10.66], [-5.37, 2.71, 10.52], [-2.26, 2.71, 10.51], [-1.6, 10.75, 10.67], [-7.63, 4.05, 10.82], [-3.81, 9.31, 11.05], [-7.63, 9.36, 11.04], [-3.81, 4.12, 10.82], [-1.6, 8.11, 11.3], [-2.24, 5.39, 11.33], [-5.38, 5.39, 11.33], [-6.03, 8.11, 11.31], [-1.91, 1.35, 12.86], [-5.72, 1.35, 12.86], [-1.91, 6.74, 12.86], [-5.72, 6.74, 12.86], [-7.63, 2.7, 12.86], [-3.81, 0.0, 12.86], [-3.81, 7.63, 12.86], [-7.63, 5.85, 12.86], [-3.81, 3.16, 12.86], [-7.63, 10.32, 12.86], [-2.23, 5.39, 14.44], [-1.58, 8.09, 14.44], [-6.05, 8.09, 14.44], [-5.39, 5.39, 14.44], [-3.81, 9.44, 14.77], [-7.63, 4.04, 14.77], [-3.81, 4.04, 14.77], [-7.63, 9.44, 14.77], [-5.39, 2.7, 15.1], [-6.05, 0.0, 15.1], [-1.58, 0.0, 15.1], [-2.23, 2.7, 15.1], [-5.72, 6.74, 16.68], [-1.91, 6.74, 16.68], [-5.72, 1.35, 16.68], [-1.91, 1.35, 16.68], [-3.81, 8.09, 16.68], [-7.63, 5.39, 16.68], [-7.63, 2.23, 16.68], [-3.81, 0.46, 16.68], [-7.63, 8.55, 16.68], [-3.81, 4.93, 16.68], [-6.05, 0.0, 18.26], [-5.39, 2.7, 18.26], [-2.23, 2.7, 18.26], [-1.58, 0.0, 18.26], [-7.63, 4.04, 18.58], [-3.81, 9.44, 18.58], [-7.63, 9.44, 18.58], [-3.81, 4.04, 18.58], [-1.58, 8.09, 18.91], [-2.23, 5.39, 18.91], [-5.39, 5.39, 18.91], [-6.05, 8.09, 18.91], [-1.91, 1.35, 20.49], [-5.72, 1.35, 20.49], [-1.91, 6.74, 20.49], [-5.72, 6.74, 20.49], [-7.63, 2.7, 20.49], [-3.81, 0.0, 20.49], [-3.81, 7.63, 20.49], [-7.63, 5.85, 20.49], [-3.81, 3.16, 20.49], [-7.63, 10.32, 20.49], [-2.24, 5.38, 22.02], [-1.58, 8.11, 22.03], [-6.07, 8.09, 22.08], [-5.4, 5.4, 22.04], [-3.82, 9.3, 22.25], [-7.66, 4.12, 22.46], [-3.82, 4.15, 22.48], [-7.67, 9.37, 22.37], [-5.43, 2.76, 22.79], [-6.0, 10.74, 22.65], [-1.63, 10.77, 22.65], [-2.24, 2.76, 22.86], [-5.67, 6.75, 24.37], [-1.94, 6.78, 24.19], [-5.78, 1.26, 24.07], [-1.78, 1.26, 24.12], [-3.87, 8.3, 24.26], [-7.61, 5.5, 24.27], [-7.66, 2.11, 24.44], [-3.82, 0.75, 24.42], [-7.63, 8.64, 24.38], [-3.82, 5.26, 24.23], [-6.2, 0.27, 25.87], [-1.54, 0.19, 25.91], [-3.81, 9.77, 26.08], [-0.12, 9.33, 26.18], [-1.92, 8.23, 26.23], [-5.76, 8.38, 26.48], [-9.32, 8.13, 6.98], [-13.55, 8.14, 6.97], [-11.44, 9.62, 7.2], [-0.0, 9.26, 7.3], [-13.76, 0.01, 7.53], [-9.12, 0.01, 7.52], [-13.32, 6.74, 8.98], [-9.55, 6.74, 8.97], [-13.44, 1.2, 9.14], [-9.44, 1.2, 9.14], [-11.44, 8.34, 9.01], [-15.25, 5.55, 9.13], [-15.25, 2.13, 9.07], [-11.44, 0.68, 8.85], [-15.25, 8.57, 9.13], [-11.44, 5.23, 9.06], [-13.65, 10.75, 10.66], [-13.0, 2.71, 10.52], [-9.88, 2.71, 10.51], [-9.22, 10.75, 10.67], [-0.0, 4.05, 10.82], [-11.44, 9.31, 11.05], [-0.0, 9.36, 11.04], [-11.44, 4.12, 10.82], [-9.22, 8.11, 11.3], [-9.87, 5.39, 11.33], [-13.01, 5.39, 11.33], [-13.65, 8.11, 11.31], [-9.53, 1.35, 12.86], [-13.34, 1.35, 12.86], [-9.53, 6.74, 12.86], [-13.34, 6.74, 12.86], [-15.25, 2.7, 12.86], [-11.44, 0.0, 12.86], [-11.44, 7.63, 12.86], [-15.25, 5.85, 12.86], [-11.44, 3.16, 12.86], [-15.25, 10.32, 12.86], [-9.86, 5.39, 14.44], [-9.2, 8.09, 14.44], [-13.67, 8.09, 14.44], [-13.02, 5.39, 14.44], [-11.44, 9.44, 14.77], [-15.25, 4.04, 14.77], [-11.44, 4.04, 14.77], [-15.25, 9.44, 14.77], [-13.02, 2.7, 15.1], [-13.67, 0.0, 15.1], [-9.2, 0.0, 15.1], [-9.86, 2.7, 15.1], [-13.34, 6.74, 16.68], [-9.53, 6.74, 16.68], [-13.34, 1.35, 16.68], [-9.53, 1.35, 16.68], [-11.44, 8.09, 16.68], [-15.25, 5.39, 16.68], [-15.25, 2.23, 16.68], [-11.44, 0.46, 16.68], [-15.25, 8.55, 16.68], [-11.44, 4.93, 16.68], [-13.67, 0.0, 18.26], [-13.02, 2.7, 18.26], [-9.86, 2.7, 18.26], [-9.2, 0.0, 18.26], [-15.25, 4.04, 18.58], [-11.44, 9.44, 18.58], [-15.25, 9.44, 18.58], [-11.44, 4.04, 18.58], [-9.2, 8.09, 18.91], [-9.86, 5.39, 18.91], [-13.02, 5.39, 18.91], [-13.67, 8.09, 18.91], [-9.53, 1.35, 20.49], [-13.34, 1.35, 20.49], [-9.53, 6.74, 20.49], [-13.34, 6.74, 20.49], [-15.25, 2.7, 20.49], [-11.44, 0.0, 20.49], [-11.44, 7.63, 20.49], [-15.25, 5.85, 20.49], [-11.44, 3.16, 20.49], [-15.25, 10.32, 20.49], [-9.88, 5.37, 22.09], [-9.19, 8.09, 22.07], [-13.67, 8.08, 22.07], [-12.97, 5.35, 22.03], [-11.38, 9.39, 22.4], [-15.24, 4.01, 22.51], [-11.41, 4.01, 22.49], [-15.21, 9.43, 22.35], [-13.0, 2.65, 22.8], [-13.63, 10.75, 22.77], [-9.21, 0.0, 22.79], [-9.83, 2.66, 22.82], [-13.28, 6.68, 24.04], [-9.54, 6.62, 24.61], [-13.31, 1.27, 24.36], [-9.66, 1.26, 24.33], [-11.37, 8.05, 24.32], [-15.24, 5.52, 24.23], [-15.2, 2.06, 24.28], [-11.42, 0.14, 24.4], [-0.13, 8.71, 24.25], [-11.45, 4.99, 24.43], [-13.8, 0.05, 26.07], [-8.98, 0.42, 26.18], [-11.7, 9.3, 26.25], [-7.55, 9.46, 26.23], [-9.35, 8.33, 26.58], [-13.67, 8.01, 26.13], [-10.11, 6.11, 37.72], [-14.03, 5.97, 37.72], [-12.08, 0.65, 37.83], [-14.62, 2.45, 37.83], [-7.03, 5.08, 36.51], [-12.03, 3.4, 36.51], [-15.2, 4.31, 35.01], [-8.95, 7.77, 35.01], [-12.07, 6.04, 34.88], [-9.53, 4.24, 34.88], [-12.07, 3.35, 33.4], [-6.98, 5.14, 33.4], [-10.16, 6.07, 31.8], [-8.95, 2.4, 31.88], [-12.04, 0.66, 31.81], [-14.56, 2.43, 31.93], [-7.01, 5.11, 30.41], [-12.02, 3.34, 30.3], [-9.92, 0.86, 28.46], [-13.69, 0.95, 28.36], [-12.03, 5.92, 28.84], [-9.54, 4.19, 28.69], [-11.68, 3.75, 26.09], [-6.97, 4.83, 27.36], [-15.2, 9.7, 37.72], [-3.86, 9.56, 37.72], [-1.91, 4.24, 37.83], [-4.45, 6.05, 37.83], [-12.11, 8.68, 36.51], [-1.86, 6.99, 36.51], [-5.03, 7.91, 35.01], [-14.03, 0.58, 35.01], [-1.9, 9.64, 34.88], [-14.62, 7.84, 34.88], [-1.9, 6.94, 33.4], [-12.07, 8.74, 33.4], [-15.18, 9.73, 31.98], [-13.96, 6.02, 31.83], [-1.92, 4.25, 31.99], [-4.47, 6.02, 31.93], [-11.96, 8.91, 30.06], [-1.97, 6.93, 30.51], [-0.05, 4.27, 29.12], [-3.78, 4.15, 28.9], [-1.9, 9.66, 29.2], [-14.63, 8.07, 29.2], [-1.89, 6.91, 27.7], [-14.17, 6.31, 27.01], [-5.03, 2.51, 37.72], [-8.95, 2.37, 37.72], [-7.0, 7.84, 37.83], [-9.53, 9.64, 37.83], [-1.94, 1.49, 36.51], [-6.95, 10.59, 36.51], [-10.11, 0.72, 35.01], [-3.86, 4.17, 35.01], [-6.99, 2.45, 34.88], [-4.45, 0.65, 34.88], [-6.99, 10.54, 33.4], [-1.9, 1.55, 33.4], [-5.03, 2.48, 31.92], [-3.88, 9.6, 31.91], [-7.03, 7.84, 31.9], [-9.54, 9.64, 31.85], [-1.82, 1.58, 30.44], [-7.1, 10.37, 30.04], [-5.4, 7.66, 28.67], [-9.05, 7.61, 28.77], [-6.91, 2.46, 29.18], [-4.39, 0.69, 29.09], [-7.46, 1.83, 26.45], [-1.71, 1.46, 27.52]], "relaxed_positions_A": [[-1.7, 8.13, 6.98], [-5.93, 8.14, 6.97], [-3.82, 9.62, 7.2], [-7.63, 9.26, 7.3], [-6.13, 0.01, 7.53], [-1.49, 0.01, 7.52], [-5.7, 6.74, 8.98], [-1.93, 6.74, 8.97], [-5.82, 1.2, 9.14], [-1.81, 1.2, 9.14], [-3.82, 8.34, 9.01], [-7.63, 5.55, 9.13], [-7.63, 2.13, 9.07], [-3.81, 0.68, 8.85], [-7.62, 8.57, 9.13], [-3.81, 5.23, 9.06], [-6.03, 10.75, 10.66], [-5.37, 2.71, 10.52], [-2.26, 2.71, 10.51], [-1.6, 10.75, 10.67], [-7.63, 4.05, 10.82], [-3.81, 9.31, 11.05], [-7.63, 9.36, 11.04], [-3.81, 4.12, 10.82], [-1.6, 8.11, 11.3], [-2.24, 5.39, 11.33], [-5.38, 5.39, 11.33], [-6.03, 8.11, 11.31], [-1.91, 1.35, 12.86], [-5.72, 1.35, 12.86], [-1.91, 6.74, 12.86], [-5.72, 6.74, 12.86], [-7.63, 2.7, 12.86], [-3.81, 0.0, 12.86], [-3.81, 7.63, 12.86], [-7.63, 5.85, 12.86], [-3.81, 3.16, 12.86], [-7.63, 10.32, 12.86], [-2.23, 5.39, 14.44], [-1.58, 8.09, 14.44], [-6.05, 8.09, 14.44], [-5.39, 5.39, 14.44], [-3.81, 9.44, 14.77], [-7.63, 4.04, 14.77], [-3.81, 4.04, 14.77], [-7.63, 9.44, 14.77], [-5.39, 2.7, 15.1], [-6.05, 0.0, 15.1], [-1.58, 0.0, 15.1], [-2.23, 2.7, 15.1], [-5.72, 6.74, 16.68], [-1.91, 6.74, 16.68], [-5.72, 1.35, 16.68], [-1.91, 1.35, 16.68], [-3.81, 8.09, 16.68], [-7.63, 5.39, 16.68], [-7.63, 2.23, 16.68], [-3.81, 0.46, 16.68], [-7.63, 8.55, 16.68], [-3.81, 4.93, 16.68], [-6.05, 0.0, 18.26], [-5.39, 2.7, 18.26], [-2.23, 2.7, 18.26], [-1.58, 0.0, 18.26], [-7.63, 4.04, 18.58], [-3.81, 9.44, 18.58], [-7.63, 9.44, 18.58], [-3.81, 4.04, 18.58], [-1.58, 8.09, 18.91], [-2.23, 5.39, 18.91], [-5.39, 5.39, 18.91], [-6.05, 8.09, 18.91], [-1.91, 1.35, 20.49], [-5.72, 1.35, 20.49], [-1.91, 6.74, 20.49], [-5.72, 6.74, 20.49], [-7.63, 2.7, 20.49], [-3.81, 0.0, 20.49], [-3.81, 7.63, 20.49], [-7.63, 5.85, 20.49], [-3.81, 3.16, 20.49], [-7.63, 10.32, 20.49], [-2.24, 5.38, 22.01], [-1.58, 8.1, 22.05], [-6.06, 8.1, 22.07], [-5.42, 5.39, 22.04], [-3.83, 9.35, 22.32], [-7.66, 4.12, 22.47], [-3.83, 4.15, 22.48], [-7.66, 9.37, 22.38], [-5.44, 2.75, 22.77], [-6.03, 10.78, 22.65], [-1.61, 10.79, 22.66], [-2.25, 2.74, 22.81], [-5.66, 6.7, 24.4], [-1.95, 6.73, 24.21], [-5.74, 1.28, 24.1], [-1.83, 1.28, 24.15], [-3.87, 8.24, 24.29], [-7.6, 5.49, 24.29], [-7.66, 2.07, 24.45], [-3.82, 0.52, 24.28], [-7.65, 8.62, 24.36], [-3.81, 5.22, 24.21], [-6.22, 0.21, 25.83], [-1.52, 0.18, 25.9], [-3.82, 9.71, 26.11], [-0.1, 9.34, 26.14], [-1.85, 8.23, 26.23], [-5.85, 8.3, 26.52], [-9.32, 8.13, 6.98], [-13.55, 8.14, 6.97], [-11.44, 9.62, 7.2], [-0.0, 9.26, 7.3], [-13.76, 0.01, 7.53], [-9.12, 0.01, 7.52], [-13.32, 6.74, 8.98], [-9.55, 6.74, 8.97], [-13.44, 1.2, 9.14], [-9.44, 1.2, 9.14], [-11.44, 8.34, 9.01], [-15.25, 5.55, 9.13], [-15.25, 2.13, 9.07], [-11.44, 0.68, 8.85], [-15.25, 8.57, 9.13], [-11.44, 5.23, 9.06], [-13.65, 10.75, 10.66], [-13.0, 2.71, 10.52], [-9.88, 2.71, 10.51], [-9.22, 10.75, 10.67], [-0.0, 4.05, 10.82], [-11.44, 9.31, 11.05], [-0.0, 9.36, 11.04], [-11.44, 4.12, 10.82], [-9.22, 8.11, 11.3], [-9.87, 5.39, 11.33], [-13.01, 5.39, 11.33], [-13.65, 8.11, 11.31], [-9.53, 1.35, 12.86], [-13.34, 1.35, 12.86], [-9.53, 6.74, 12.86], [-13.34, 6.74, 12.86], [-15.25, 2.7, 12.86], [-11.44, 0.0, 12.86], [-11.44, 7.63, 12.86], [-15.25, 5.85, 12.86], [-11.44, 3.16, 12.86], [-15.25, 10.32, 12.86], [-9.86, 5.39, 14.44], [-9.2, 8.09, 14.44], [-13.67, 8.09, 14.44], [-13.02, 5.39, 14.44], [-11.44, 9.44, 14.77], [-15.25, 4.04, 14.77], [-11.44, 4.04, 14.77], [-15.25, 9.44, 14.77], [-13.02, 2.7, 15.1], [-13.67, 0.0, 15.1], [-9.2, 0.0, 15.1], [-9.86, 2.7, 15.1], [-13.34, 6.74, 16.68], [-9.53, 6.74, 16.68], [-13.34, 1.35, 16.68], [-9.53, 1.35, 16.68], [-11.44, 8.09, 16.68], [-15.25, 5.39, 16.68], [-15.25, 2.23, 16.68], [-11.44, 0.46, 16.68], [-15.25, 8.55, 16.68], [-11.44, 4.93, 16.68], [-13.67, 0.0, 18.26], [-13.02, 2.7, 18.26], [-9.86, 2.7, 18.26], [-9.2, 0.0, 18.26], [-15.25, 4.04, 18.58], [-11.44, 9.44, 18.58], [-15.25, 9.44, 18.58], [-11.44, 4.04, 18.58], [-9.2, 8.09, 18.91], [-9.86, 5.39, 18.91], [-13.02, 5.39, 18.91], [-13.67, 8.09, 18.91], [-9.53, 1.35, 20.49], [-13.34, 1.35, 20.49], [-9.53, 6.74, 20.49], [-13.34, 6.74, 20.49], [-15.25, 2.7, 20.49], [-11.44, 0.0, 20.49], [-11.44, 7.63, 20.49], [-15.25, 5.85, 20.49], [-11.44, 3.16, 20.49], [-15.25, 10.32, 20.49], [-9.87, 5.36, 22.07], [-9.19, 8.11, 22.04], [-13.67, 8.09, 22.05], [-12.97, 5.35, 22.03], [-11.36, 9.38, 22.41], [-15.24, 4.0, 22.53], [-11.41, 4.02, 22.51], [-15.22, 9.42, 22.35], [-13.0, 2.65, 22.79], [-13.62, 10.75, 22.75], [-9.23, -0.01, 22.78], [-9.83, 2.66, 22.8], [-13.3, 6.72, 24.06], [-9.53, 6.62, 24.62], [-13.32, 1.25, 24.32], [-9.64, 1.27, 24.31], [-11.36, 8.07, 24.33], [-15.24, 5.55, 24.17], [-15.2, 2.03, 24.23], [-11.43, 0.17, 24.39], [-0.05, 8.68, 24.24], [-11.45, 5.02, 24.4], [-13.78, 0.08, 26.1], [-9.03, 0.36, 26.19], [-11.69, 9.33, 26.26], [-7.56, 9.42, 26.2], [-9.3, 8.27, 26.58], [-13.68, 7.99, 26.19], [-10.13, 6.11, 37.68], [-14.05, 5.97, 37.68], [-12.1, 0.65, 37.79], [-14.63, 2.46, 37.79], [-7.04, 5.09, 36.47], [-12.05, 3.4, 36.47], [-15.21, 4.32, 34.97], [-8.96, 7.77, 34.97], [-12.09, 6.05, 34.84], [-9.55, 4.25, 34.84], [-12.09, 3.35, 33.36], [-7.0, 5.15, 33.36], [-10.15, 6.06, 31.89], [-8.99, 2.47, 31.82], [-12.05, 0.68, 31.82], [-14.57, 2.46, 31.92], [-7.06, 5.11, 30.37], [-12.04, 3.32, 30.24], [-9.89, 0.8, 28.51], [-13.71, 0.9, 28.44], [-12.06, 5.96, 28.9], [-9.56, 4.17, 28.62], [-11.67, 3.92, 26.13], [-6.89, 4.72, 27.29], [-15.21, 9.71, 37.68], [-3.88, 9.57, 37.68], [-1.93, 4.25, 37.79], [-4.47, 6.05, 37.79], [-12.13, 8.68, 36.47], [-1.88, 7.0, 36.47], [-5.05, 7.91, 34.97], [-14.05, 0.58, 34.97], [-1.92, 9.64, 34.84], [-14.63, 7.84, 34.84], [-1.92, 6.94, 33.36], [-12.08, 8.74, 33.36], [-15.23, 9.78, 31.99], [-13.92, 6.08, 31.85], [-1.92, 4.25, 31.96], [-4.48, 6.01, 31.9], [-11.96, 8.94, 30.07], [-1.93, 6.93, 30.49], [-0.05, 4.22, 29.12], [-3.76, 4.18, 28.85], [-1.86, 9.68, 29.16], [-14.63, 8.08, 29.19], [-1.95, 6.87, 27.66], [-14.23, 6.24, 27.0], [-5.05, 2.52, 37.68], [-8.96, 2.38, 37.68], [-7.01, 7.84, 37.79], [-9.55, 9.65, 37.79], [-1.96, 1.49, 36.47], [-6.96, 10.59, 36.47], [-10.13, 0.72, 34.97], [-3.88, 4.18, 34.97], [-7.0, 2.45, 34.84], [-4.46, 0.65, 34.84], [-7.0, 10.54, 33.36], [-1.92, 1.55, 33.36], [-5.08, 2.46, 31.94], [-3.84, 9.57, 31.83], [-7.03, 7.82, 31.88], [-9.53, 9.66, 31.82], [-1.84, 1.59, 30.4], [-7.07, 10.32, 30.01], [-5.42, 7.59, 28.71], [-9.1, 7.6, 28.77], [-6.89, 2.41, 29.19], [-4.39, 0.73, 29.05], [-7.48, 1.75, 26.46], [-1.71, 1.56, 27.44]], "largest_force_eV_per_A": 0.026}, "notes_on_the_results": {"warnings": ["La₂Zr₂O₇'s bare levels, and so the dipole, are those of its partly filled plane, and may be far from a real surface's. So may the line-up, where the crystals hardly bond.", "The joined cell has rearranged, moving an atom of Mg in NdMg₂ by 3.3 Å, and another search could end elsewhere.", "In the joined cell, through much of the slab of NdMg₂, some distances between neighbours have changed by about 0.3 Å beyond any strain, so it may no longer have the structure that is named."]}, "run_times": ["structure search with the learned potential PET-MAD and D3 (292 atoms): 700 s on 16 vCPUs (Intel Xeon).", "r²SCAN+rVV10 potentials and edges of a bulk crystal in our DFT code (22 atoms): 9 s on 16 vCPUs (AMD EPYC).", "HSE06 band edges of a bulk crystal in our DFT code (22 atoms): 13 s on 60 vCPUs (AMD EPYC).", "r²SCAN+rVV10 relaxation of a slab in our DFT code, 9 runs (72 to 292 atoms): 155 to 4,322 s each on 16 vCPUs (AMD EPYC, Intel Xeon).", "r²SCAN+rVV10 single point of a slab in our DFT code, 3 runs (292 atoms): 443 to 546 s each on 60 vCPUs (AMD EPYC).", "r²SCAN+rVV10 single point of a slab in our DFT code, 4 runs (72 to 220 atoms): 57 to 308 s each on 16 vCPUs (AMD EPYC, Intel Xeon)."]}